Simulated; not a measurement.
{"material": "Fm-3m Rh₂P(110) on Pnnm InS(100)", "family": "metals on semiconductors and insulators", "design": {"substrate": "InS", "film": "Rh2P", "fit": 1}, "method": "One abrupt interface between two stoichiometric slabs in vacuum, at 0 K, with the film strained to the substrate. Indices are on the axes of each space group's standard setting. Each crystal was relaxed beforehand in r²SCAN+rVV10 in VASP. The learned potential PET-MAD ranked its faces and endings, and with D3 chose the arrangement, and but for magnetic metals and some other magnets set the film's thinning and inner displacements and each slab's far face, which DFT holds as they are. r²SCAN+rVV10 in our DFT code (PAW, 480 eV, dipole correction) relaxed up to 6 Å on each side of the interface, and the same atoms of each slab alone, for up to three pairs of endings. The values are those of the pair with the highest work of separation less the cost of its two cuts, which is the potential's less what the bare slabs gain in DFT. Band edges are those of the unstrained bulk crystals in HSE06, plus any spin–orbit shift from r²SCAN in VASP, lined up by the atoms' potentials in each slab's middle, and followed to the interface along any field there.", "check_against_measurements": {"summary": "The barriers were compared with published measurements on 249 pairs, whatever face was measured and with a pair's two barriers related by its measured gap, and were 0.45 eV off for electrons and 0.53 for holes (root mean square), with the largest misses on wide gaps. Their differences between two substrates under one metal beat predicting none, though for electrons only narrowly without the gaps of over 5 eV, but those between two metals on one substrate didn't: they were 0.44 eV off against 0.38, though 70% of those measured at 0.2 eV or more had the right sign. The works were compared with those of 62 pairs, mostly from liquid drops on ceramics or glass and then raised by 28% (the median by which the solid metals' calculated surface energies exceed their liquids' measured surface tensions), and were 0.76 J/m² too high on average, most of all on nitrides, SiC and diamond, and their differences were worse than predicting none (1.04 against 0.54 J/m²). The dipole is unchecked. Where two metals' barriers were calculated to differ by 0.65 eV or more, the measured difference was typically a third of that, so a ranking of metals is the calculation's, and may not hold in real contacts. The 25 electron barriers that were calculated at 0.6 eV or less, with 1.5 eV or more for holes, were 0.5 eV too low on average. About a fifth of the library was added after this comparison: most of its magnets, ordered alloys and semimetals, every crystal of over 24 atoms, and those with Pr, Nd or a noble gas. Eleven electron barriers with those metals, seven of them Cr's, were then 0.77 eV off, or 0.43 without Cr on BN, which was 2.2 eV too low. Three more were stopped unfinished.", "properties": {"electron barrier": {"bar": "missed, with an error in a change of substrate of 0.63 eV, against a bar of 0.40 and 1.31 for predicting no change", "least_change_taken_as_resolved": "0.65 eV"}, "hole barrier": {"bar": "missed, with an error in a change of substrate of 0.80 eV, against a bar of 0.40 and 1.71 for predicting no change", "least_change_taken_as_resolved": "0.8 eV"}}, "failed": {"a barrier's change between two metals on one substrate": "an error of 0.44 eV, against a bar of 0.40 and 0.38 for predicting no change", "work of separation": "an error in a change of 1.04 J/m², against a bar of 0.45 and 0.54 for predicting no change"}}, "known_limit": "Against measurements of liquid metals on crystals with a gap, this method's works of separation did worse than predicting no change. They are those of ideal, clean faces, and can be many times the measured ones, above all on diamond, SiC and nitrides.", "warnings": ["Nothing tests how far the two crystals would react in time, or whether this interface could be grown. Other faces, endings or oxygen contents can give very different values."], "caution": "Some of these results are doubtful; see the notes after them.", "substrate": {"formula": "InS", "space_group": "Pnnm", "lattice_lengths_A": [4.488, 10.7, 3.954], "face": "(100)", "cells_in_the_ending": 1, "outer_planes_before_relaxing": "S, In at 1.6 Å, S at 2.2 Å, In at 2.7 Å (the cut goes through a plane of S₂, and leaves it partly filled, with S)", "on_the_relaxed_bare_face": "each element's outermost atom lies at a depth of 0.0 Å for S and 1.3 Å for In", "hse06_gap_eV": 1.89, "r2scan_rvv10_gap_without_spin_orbit_coupling_eV": 1.48, "spin_orbit_coupling_included": true, "bare_ionisation_energy_eV": 7.28, "bare_electron_affinity_eV": 5.4}, "film": {"formula": "Rh2P", "space_group": "Fm-3m", "lattice_lengths_A": [5.498, 5.498, 5.498], "face": "(110)", "cells_in_the_ending": 1, "outer_planes_before_relaxing": "Rh₂P, Rh₂P at 1.9 Å", "on_the_relaxed_bare_face": "each element's outermost atom lies at a depth of 0.0 Å for P and 0.0 Å for Rh", "note": "The lattice lengths are the unstrained crystal's, and the bare levels the strained film's.", "bare_work_function_eV": 4.9}, "fit": "2 cells of Rh₂P(110) on 1 of InS(100), with [1-10] along [001], in 42.3 Å² and 76 atoms; the film is strained by +1.7% and −2.7% in the plane and −0.2% along its normal", "values": {"electron_barrier_eV": 0.45, "hole_barrier_eV": 1.44, "work_of_separation_J_per_m2": 1.48, "shortest_distance_across_A": 2.42, "interface_dipole_eV": -0.94}, "standard_errors": {}, "definitions": {"electron_barrier_eV": "The substrate's conduction edge less the Fermi level.", "hole_barrier_eV": "The Fermi level less the substrate's valence edge.", "work_of_separation_J_per_m2": "The energy to part the interface into two relaxed slabs, with the film still strained.", "shortest_distance_across_A": "The shortest distance between an atom of the substrate and one of the film.", "interface_dipole_eV": "How far joining raises the film's levels against the substrate's, from where a common vacuum level puts them."}, "search": ["the learned potential PET-MAD, with D3's dispersion, relaxed 32 placings, and has a work of separation of 1.64 J/m² for this one", "InS ends, before relaxing and in one cell of its face, in S, In at 1.6 Å, S at 2.2 Å, In at 2.7 Å (the cut goes through a plane of S₂, and leaves it partly filled, with S)", "Rh₂P ends, before relaxing and in one cell of its face, in Rh₂P, Rh₂P at 1.9 Å"], "other_endings": [], "bonding": "shortest distance across 2.42 Å (Rh–S, the film's atom first); contacts within 1.17 times their covalent radii and 0.7 Å of both atoms' shortest: Rh–S 4.7 per nm² at 2.42–2.46 Å, Rh–In 11.8 per nm² at 2.59–2.88 Å", "structure": {"cell_A": [[3.954, 0.0, 0.0], [0.0, 10.7, 0.0], [0.0, 0.0, 48.0]], "symbols": "S In S In In S S In In S S In In S S In In S S In In S S In In S S In In S S In In S S In In S In S Rh Rh P Rh Rh P Rh Rh P Rh Rh P Rh Rh P Rh Rh P Rh Rh P Rh Rh P Rh Rh P Rh Rh P Rh Rh P Rh Rh P", "substrate_atoms": 40, "positions_from_the_learned_potential_A": [[0.0, 6.6, 6.57], [1.98, 6.92, 7.91], [1.98, 9.19, 9.06], [1.97, 4.71, 9.77], [0.0, 9.35, 10.62], [3.95, 3.4, 10.78], [0.01, 6.92, 11.44], [3.95, 1.15, 11.91], [1.98, 6.64, 13.05], [1.98, 1.64, 13.48], [1.98, 9.06, 13.65], [1.98, 4.07, 14.12], [0.0, 9.42, 15.24], [0.0, 3.71, 15.72], [0.0, 6.99, 15.89], [0.0, 1.28, 16.36], [1.98, 6.62, 17.49], [1.98, 1.64, 17.96], [1.98, 9.06, 18.13], [1.98, 4.07, 18.61], [0.0, 9.42, 19.73], [0.0, 3.71, 20.21], [0.0, 6.99, 20.38], [0.0, 1.28, 20.85], [1.98, 6.62, 21.98], [1.98, 1.64, 22.45], [1.98, 9.06, 22.62], [1.98, 4.07, 23.1], [0.0, 9.42, 24.22], [0.0, 3.67, 24.69], [0.0, 6.97, 24.72], [0.0, 1.28, 25.56], [1.98, 6.27, 26.14], [1.98, 1.63, 27.19], [1.97, 8.09, 27.81], [1.98, 4.1, 27.8], [3.95, 7.48, 29.3], [3.95, 4.7, 29.32], [1.98, 0.9, 30.24], [3.95, 10.29, 29.37], [1.99, 4.63, 41.42], [1.99, 7.32, 41.42], [0.01, 5.98, 41.43], [0.01, 7.32, 39.52], [0.01, 4.63, 39.52], [1.99, 8.65, 39.55], [1.98, 4.64, 37.61], [1.99, 7.31, 37.61], [0.01, 5.98, 37.61], [0.01, 7.31, 35.7], [0.01, 4.63, 35.68], [1.99, 8.66, 35.7], [1.98, 4.66, 33.76], [1.98, 7.29, 33.81], [0.01, 5.96, 33.74], [0.01, 7.38, 31.87], [0.01, 4.66, 31.69], [1.99, 8.6, 31.94], [1.99, 9.98, 41.42], [1.99, 1.97, 41.42], [0.01, 0.63, 41.43], [0.01, 1.97, 39.52], [0.01, 9.98, 39.52], [1.99, 3.3, 39.55], [1.98, 9.99, 37.61], [1.99, 1.96, 37.61], [0.01, 0.63, 37.61], [0.01, 1.96, 35.68], [0.01, 9.99, 35.69], [1.99, 3.29, 35.69], [1.99, 9.99, 33.77], [1.99, 1.96, 33.76], [0.01, 0.63, 33.73], [0.01, 2.01, 31.83], [0.02, 10.01, 31.76], [1.99, 3.37, 31.9]], "relaxed_positions_A": [[0.0, 6.6, 6.57], [1.98, 6.92, 7.91], [1.98, 9.19, 9.06], [1.97, 4.71, 9.77], [0.0, 9.35, 10.62], [3.95, 3.4, 10.78], [0.01, 6.92, 11.44], [3.95, 1.15, 11.91], [1.98, 6.64, 13.05], [1.98, 1.64, 13.48], [1.98, 9.06, 13.65], [1.98, 4.07, 14.12], [0.0, 9.42, 15.24], [0.0, 3.71, 15.72], [0.0, 6.99, 15.89], [0.0, 1.28, 16.36], [1.98, 6.62, 17.49], [1.98, 1.64, 17.96], [1.98, 9.06, 18.13], [1.98, 4.07, 18.61], [0.0, 9.42, 19.73], [0.0, 3.71, 20.21], [0.0, 6.99, 20.38], [0.0, 1.28, 20.85], [1.98, 6.62, 21.98], [1.98, 1.64, 22.45], [1.98, 9.06, 22.62], [1.98, 4.07, 23.1], [0.0, 9.42, 24.22], [0.0, 3.65, 24.67], [0.0, 6.97, 24.74], [0.0, 1.26, 25.54], [1.98, 6.28, 26.18], [1.98, 1.65, 27.13], [1.98, 8.14, 27.83], [1.98, 4.09, 27.8], [3.96, 7.53, 29.33], [3.96, 4.73, 29.32], [1.98, 0.85, 30.32], [3.96, 10.38, 29.29], [1.99, 4.63, 41.47], [1.99, 7.32, 41.47], [0.01, 5.98, 41.47], [0.01, 7.32, 39.57], [0.01, 4.63, 39.57], [1.99, 8.65, 39.6], [1.98, 4.64, 37.66], [1.98, 7.31, 37.66], [0.01, 5.98, 37.66], [0.01, 7.3, 35.72], [0.01, 4.62, 35.72], [1.98, 8.65, 35.72], [1.98, 4.63, 33.8], [1.98, 7.25, 33.82], [0.01, 5.92, 33.78], [0.01, 7.37, 31.92], [0.01, 4.65, 31.74], [1.98, 8.57, 31.94], [1.99, 9.98, 41.47], [1.99, 1.97, 41.47], [0.01, 0.63, 41.47], [0.01, 1.97, 39.57], [0.01, 9.98, 39.57], [1.99, 3.3, 39.6], [1.98, 9.99, 37.66], [1.98, 1.96, 37.66], [0.01, 0.63, 37.66], [0.01, 1.94, 35.69], [0.01, 9.98, 35.72], [1.98, 3.28, 35.72], [1.98, 9.96, 33.76], [1.98, 1.93, 33.78], [0.01, 0.59, 33.74], [0.01, 2.0, 31.86], [0.01, 10.01, 31.73], [1.98, 3.37, 31.93]], "largest_force_eV_per_A": 0.029}, "notes_on_the_results": {"warnings": ["InS's bare levels, and so the dipole, are those of its partly filled plane, and may be far from a real surface's. So may the line-up, where the crystals hardly bond.", "The joined cell has rearranged, moving an atom of S in InS by 3.5 Å, and another search could end elsewhere.", "The crystals have begun to react or mix, and the values include that. These atoms have lost at least half of their shortest bonds to their own crystal, and are bonded to the other: 1 In of InS (from In to Rh)."]}, "run_times": ["structure search with the learned potential PET-MAD and D3 (76 atoms): 192 s on 16 vCPUs (Intel Xeon).", "r²SCAN+rVV10 potentials and edges of a bulk crystal in our DFT code (8 atoms): 10 s on 16 vCPUs (Intel Xeon).", "HSE06 band edges of a bulk crystal in our DFT code (8 atoms): 8 s on 16 vCPUs (AMD EPYC).", "r²SCAN+rVV10 relaxation of a slab in our DFT code, 3 runs (36 to 76 atoms): 31 to 313 s each on 16 vCPUs (AMD EPYC, Intel Xeon).", "r²SCAN+rVV10 single point of a slab in our DFT code, 3 runs (36 to 76 atoms): 41 to 310 s each on 16 vCPUs (AMD EPYC, Intel Xeon)."]}